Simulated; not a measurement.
{"property": "segregation of a dopant, solute or vacancy to a planar fault", "host": "MoSi2", "host_structure": "C11b", "fault": "stacking fault on (1 1 0), with a shift of 1/4[1 -1 1]", "guest": "Se on a site of Si", "series": ["Guests on sites of Si at the stacking fault on (1 1 0), with a shift of 1/4[1 -1 1] in C11b MoSi2"], "definition": "A segregation energy is that of the cell with the guest at a site, less that with it at the reference, 12.4 Å from the fault's middle. A negative one means that the fault binds the guest.", "method": "r²SCAN, with plane waves and PAW, in a fixed periodic cell of 132 sites, in which the faults lie 25 Å apart and the guest 9.0 Å from its images. The learned potential PET-MAD, which knows no charge, relaxed 15 starts, with the guest or its neighbours pushed off each site. r²SCAN relaxed every atom, from each ideal site, keeping each start's symmetry. The plane waves faded out smoothly about a cutoff of 450 eV, with Gaussian smearing of 0.2 eV, and energies are taken to zero width. It was relaxed on 3×3×1 k-points, and its energy is on 8×8×2. The DFT code's search for lower electronic states ran on each final structure, on the coarser mesh, and included magnetic ones. PBEsol and RPBE repeated the main sites as single points on r²SCAN's structures, at 300 and 300 eV. The structures were scaled by 0.998 for PBEsol and 1.010 for RPBE, which brings the pure host to that functional's own volume. There is no spin–orbit coupling, and no vibration or temperature. Neighbours are listed out to 3.14 Å, or to 1.22 times the nearest one's distance if that is more.", "known_errors": "These segregation energies haven't been checked against measurements. Wider or longer cells, or denser k-meshes, moved the energies of ten substitutional solutes in nonmagnetic elemental metals by 0.005 eV (5%) on average, and at most by 0.02. Larger cells weren't tried in compounds. A search with three times the starts and no symmetry changed one of 13 cases drawn at random, none of them an interstitial, by over 0.01 eV. That was Ni in TiN, by 0.06, which can leave its site in several directions. A metal's expansion is an estimate, corrected by the finer mesh's stress and a guessed stiffness, and can differ by 0.05 Å from its relaxed structure's.", "segregation_energy_on_the_site_nearest_the_fault's_middle_eV": {"r2SCAN": 0.496, "PBEsol": 0.483, "RPBE": 0.477}, "agreement": "The methods agree on the sign. They span 0.019, or 4% of their mean size.", "lowest_site_near_the_fault": {"height_ang": -5.62, "segregation_energy_eV": {"r2SCAN": 0.074, "PBEsol": 0.067, "RPBE": 0.057}}, "sites": [{"height_ang": -1.11, "segregation_energy_eV": {"r2SCAN": 0.496, "PBEsol": 0.483, "RPBE": 0.477}, "r2SCAN": {"without_the_guest": {"neighbours_ang": "1 Si at 2.566, 1 Mo at 2.573, 1 Si at 2.577, 2 Mo at 2.596, 1 Si at 2.603, 1 Mo at 2.606, 2 Si at 2.627, 1 Mo at 2.630", "bader_charge_e": -0.08}, "neighbours_ang": "1 Mo at 2.557, 2 Mo at 2.596, 1 Mo at 2.603, 1 Mo at 2.622, 1 Si at 2.668, 3 Si at 2.702, 1 Si at 2.719", "move_off_the_site_ang": 0.01, "bader_charge_e": -0.69, "segregation_on_the_coarser_mesh_eV": 0.49}}, {"height_ang": -3.36, "segregation_energy_eV": {"r2SCAN": 0.106, "PBEsol": 0.098, "RPBE": 0.084}, "r2SCAN": {"without_the_guest": {"neighbours_ang": "1 Si at 2.572, 2 Mo at 2.595, 1 Mo at 2.601, 1 Si at 2.603, 1 Mo at 2.607, 1 Mo at 2.623, 1 Si at 2.624, 1 Si at 2.629, 1 Si at 2.635", "bader_charge_e": -0.08}, "neighbours_ang": "1 Mo at 2.577, 2 Mo at 2.601, 1 Mo at 2.606, 1 Mo at 2.626, 1 Si at 2.666, 2 Si at 2.711, 1 Si at 2.718, 1 Si at 2.728", "move_off_the_site_ang": 0.0, "bader_charge_e": -0.66, "segregation_on_the_coarser_mesh_eV": 0.101}}, {"height_ang": -5.62, "segregation_energy_eV": {"r2SCAN": 0.074, "PBEsol": 0.067, "RPBE": 0.057}, "r2SCAN": {"without_the_guest": {"neighbours_ang": "1 Si at 2.570, 3 Mo at 2.602, 1 Mo at 2.612, 1 Mo at 2.624, 4 Si at 2.630", "bader_charge_e": -0.07}, "neighbours_ang": "1 Mo at 2.589, 2 Mo at 2.598, 1 Mo at 2.611, 1 Mo at 2.629, 1 Si at 2.663, 2 Si at 2.716, 2 Si at 2.724", "move_off_the_site_ang": 0.01, "bader_charge_e": -0.66, "segregation_on_the_coarser_mesh_eV": 0.075}}, {"height_ang": -10.15, "segregation_energy_eV": {"r2SCAN": 0.011}, "r2SCAN": {"without_the_guest": {"neighbours_ang": "1 Si at 2.575, 4 Mo at 2.605, 1 Mo at 2.622, 4 Si at 2.628", "bader_charge_e": -0.08}, "neighbours_ang": "4 Mo at 2.599, 1 Mo at 2.626, 1 Si at 2.668, 2 Si at 2.713, 2 Si at 2.724", "move_off_the_site_ang": 0.0, "bader_charge_e": -0.66, "segregation_on_the_coarser_mesh_eV": 0.009}}, {"height_ang": -12.41, "role": "the reference", "stands_at_eV": 0.0, "r2SCAN": {"without_the_guest": {"neighbours_ang": "1 Si at 2.575, 4 Mo at 2.605, 1 Mo at 2.622, 4 Si at 2.628", "bader_charge_e": -0.08}, "neighbours_ang": "4 Mo at 2.598, 1 Mo at 2.626, 1 Si at 2.668, 2 Si at 2.713, 2 Si at 2.724", "move_off_the_site_ang": 0.0, "bader_charge_e": -0.66}}], "relaxation_volume_at_the_reference_from_the_cell's_pressure_r2SCAN_ang3": 4.5, "clean_fault_r2SCAN": {"energy_mJ_per_m2": 323, "expansion_along_the_normal_ang": -0.08, "volume_for_each_site_ang3": 13.32}, "perfect_crystal_r2SCAN": {"space_group": "I4/mmm (139)", "unstrained_cell_to_which_the_indices_refer": {"a_ang": 3.202, "b_ang": 3.202, "c_ang": 7.818, "alpha": 90.0, "beta": 90.0, "gamma": 90.0}, "bulk_modulus_at_fixed_shape_and_sites_GPa": 222}, "structures_r2SCAN": {"about": "The atoms are those nearest the guest, in Å from it, with z along the fault's normal.", "cell_ang": [[9.035, 0.0, 0.0], [4.496, 7.837, 0.0], [-2.259, 0.0, 24.824]], "at_a_height_of_-1.11_ang": ["Se 0.000 0.000 0.000", "Mo -0.012 1.300 2.202", "Mo 2.240 1.311 -0.003", "Mo -0.008 -2.597 -0.013", "Mo -2.256 1.299 -0.004", "Mo -1.145 -0.652 -2.267", "Si 2.308 -1.339 -0.010", "Si -2.351 -1.329 -0.024", "Si -0.024 -1.360 2.334", "Si -0.042 2.703 -0.001", "Si 1.151 0.679 -2.368", "Si -2.269 -0.012 2.237", "Si 2.274 -0.010 2.235", "Si 1.115 -1.974 -2.282", "Si -1.169 1.971 -2.289", "Mo 2.239 -2.607 2.211", "Si 2.228 2.620 2.221", "Mo -2.256 -2.614 2.210", "Mo 3.372 -0.643 -2.247", "Mo 1.110 3.264 -2.245", "Si -1.121 -3.257 -2.274", "Si -2.299 2.620 2.218", "Si -3.386 0.659 -2.274", "Si 3.361 1.961 -2.273", "Si -0.004 3.917 2.234", "Si 4.516 0.012 -0.013", "Si 2.265 3.909 -0.010", "Si -3.414 -1.963 -2.285", "Si -0.031 -0.009 -4.556", "Mo 1.126 -0.658 4.466"], "at_the_reference": ["Se 0.000 0.000 0.000", "Mo -1.110 -0.643 2.260", "Mo -1.110 -0.643 -2.259", "Mo 0.022 -2.598 0.000", "Mo -2.242 1.312 0.000", "Mo 2.273 1.316 0.000", "Si -2.308 -1.337 0.000", "Si 0.008 2.713 0.000", "Si 2.357 -1.344 0.000", "Si 1.184 0.686 -2.355", "Si 1.184 0.686 2.355", "Si -1.139 1.977 2.287", "Si -1.140 1.978 -2.287", "Si 1.148 -1.973 2.287", "Si 1.148 -1.973 -2.287", "Si -1.095 -3.250 2.274", "Si -1.095 -3.250 -2.273", "Si -3.364 0.668 2.274", "Si -3.364 0.668 -2.273", "Mo 1.136 3.270 2.263", "Mo 1.136 3.270 -2.263", "Mo 3.402 -0.642 2.263", "Mo 3.402 -0.642 -2.263", "Si 2.265 3.900 0.000", "Si 4.510 0.023 0.000", "Si 3.389 1.963 2.264", "Si 3.389 1.963 -2.263", "Si -3.381 -1.958 2.281", "Si -3.382 -1.958 -2.281", "Si -0.002 -0.001 4.546"]}, "run_times": ["r²SCAN relaxation of the perfect crystal, in the DFT code (3 atoms): 56 s on 8 vCPUs (AMD EPYC).", "a search of a boundary's structures on the learned potential PET-MAD (33 atoms): 34 s on 16 vCPUs (Intel Xeon).", "r²SCAN relaxation of a fault, with single points of it and of the perfect crystal, in the DFT code (33 atoms): 749 s on 16 vCPUs (AMD EPYC).", "a search of a guest's sites and forms on the learned potential PET-MAD (132 atoms): 64 s on 16 vCPUs (AMD EPYC).", "r²SCAN runs of the wide cell without a guest, in the DFT code, 2 runs (132 atoms): 215 to 306 s each on 16 vCPUs (AMD EPYC).", "r²SCAN relaxation and single point of a guest at one site, in the DFT code, 5 runs (132 atoms): 1,056 to 1,309 s each on 16 vCPUs (AMD EPYC, Intel Xeon).", "PBEsol search for the perfect crystal's volume, in the DFT code (3 atoms): 12 s on 8 vCPUs (AMD EPYC).", "PBEsol single points on r²SCAN's structures, in the DFT code, 4 runs (132 atoms): 319 to 571 s each on 16 vCPUs (AMD EPYC, Intel Xeon).", "RPBE search for the perfect crystal's volume, in the DFT code (3 atoms): 15 s on 8 vCPUs (AMD EPYC).", "RPBE single points on r²SCAN's structures, in the DFT code, 4 runs (132 atoms): 368 to 723 s each on 16 vCPUs (AMD EPYC, Intel Xeon)."]}